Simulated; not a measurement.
{"property": "binding of a point defect to a dislocation", "host": "Ta", "host_structure": "bcc", "dislocation": "1/2⟨111⟩ 71° mixed dislocation", "burgers_vector": "1/2⟨111⟩, 2.84 Å long", "line": "⟨111⟩", "glide_plane": "{110}", "defect": "Ru in place of Ta", "series": ["Substitutes for Ta, and its vacancy, at the 1/2⟨111⟩ 71° mixed dislocation in Ta, by defect", "Ru in place of Ta at the dislocations of Ta, by dislocation", "Substitutional Ru at the 1/2⟨111⟩ 71° mixed dislocation in bcc elements, by host"], "definition": "The defect's energy in the perfect crystal less that at its best place found at the core, each over the same cell without it, so that a positive value means attraction. The defect is defined by the atoms added and removed, and may take any shape.", "cell": "A periodic cell of 414 atoms, 8.5 Å long along the line, has two straight dislocations of opposite sign. Each lies 19 Å from the nearest other, and the cell was strained to cancel its mean normal stresses across the line, which leaves shear stresses of up to 0.2 GPa. One dislocation takes the defect.", "method": "Plane-wave PAW DFT in our DFT code, at 0 K, with no vibrations or spin–orbit coupling. Every run has a cutoff of 330 eV (the middle of its fade, and below the program's default for many elements), with our DFT code's larger frozen core for Ta, and Gaussian smearing of 0.25 eV. PBEsol relaxed the structures, at its own lattice. The values in r²SCAN and RPBE are single points on those, scaled to each one's own volume. Each supercell's energy follows our DFT code's search for lower electronic states, magnetic ones included. The reference is a perfect supercell of 216 atoms with the same length along the line. Forces are under 0.02 eV/Å, with the atoms over 11 Å across the line from the defect held, on a 1×1×2 k-mesh that is shifted by a quarter step. Half-shifted meshes of 2×2×7 and 3×3×7 in the two cells, run from the same moments with no new search, change PBEsol's binding by +0.00 eV, which is added to each method's value. They also decide between places within 0.08 eV.", "search": "At the core the learned potential PET-MAD made 33 relaxations, from unlike sites and from random leaps. DFT relaxed 5 structures: the lowest of those and some sites picked for their strain or bonding. The perfect crystal was searched likewise, with 1 in DFT.", "known_errors": "This kind of calculation narrowly missed its check against measurements. r²SCAN gave 9 of 13 bindings within a factor of 1.5 (median error 18%), while H in Al, N in Fe, O in Ta and Ag in Al were 36 to 70% too weak. Differences between like cases had 13 of 16 signs right, but a median error of 53%, where 50% was allowed. That covers only the hosts Al, Fe, Ni, Cu, Ag, Ta and W. In a test with embedded-atom potentials, this cell bound a vacancy 14% more strongly in W and 15% more strongly in Fe than a cell over twice as wide. In 5 DFT repeats, a line at least half as long again changed the binding by 0.015 eV (3%) on average. In 11 random cases, a search twice as wide and from another seed changed none by over 0.03 eV (3%). On nine bindings in Al, Cu, Mo and W, eight of them in smaller cells, r²SCAN in VASP differed by 0.012 eV (2%) on average, and by at most 0.035 eV (9%). On 27 in Al, Nb and Ta it differed by 0.029 eV (4%) on average, and most for Fe, whose moments differed too: by 0.12 eV (14%) in Ta, and by 0.23 eV in Nb, where our DFT code found no binding. In 58 tests of r²SCAN, PBEsol and RPBE on small cells, these settings gave forces within 0.5% of those at 600 eV with the default cores.", "binding_energy_eV": {"PBEsol": 0.29, "r²SCAN": 0.32, "RPBE": 0.33}, "agreement": "All find attraction. They span 0.04 eV, or 13% of their mean size.", "by_place": {"about": "PBEsol's binding at each unlike place that it relaxed, on the relaxations' mesh, plus the finer meshes' change of the best place's binding. So the other rows can be 0.1 eV off.", "columns": ["x from the core's middle (Å)", "y", "the clean site's volume (% over the crystal's)", "nearest atoms", "binding (eV)"], "rows": [[-1.2, -0.8, -4.4, "9 Ta at 2.49–3.03 Å", 0.29], [1.2, -0.7, -4.3, "9 Ta at 2.49–3.03 Å", 0.3], [-3.7, -0.6, -1.4, "8 Ta at 2.52–3.10 Å", 0.09], [-2.6, -12.3, -0.2, "14 Ta at 2.76–3.31 Å", 0.02, "between the dislocations"], [-1.6, 2.0, 9.8, "9 Ta at 2.64–3.19 Å", -0.69]]}, "structures_in_PBEsol": {"about": "Of the main states. Atoms are given in Å from the guest, with z along the line, and at the core y normal to {110}. The crystal's nearest neighbours are 2.84 Å apart. A Löwdin charge depends on its basis, and suits only a comparison of the two places.", "clean_core": {"atoms_unlike_the_crystal's_by_common_neighbour_analysis_in_2.84_ang_of_line": {"other": 4}}, "at_the_core": {"ang_from_the_core's_middle": 1.4, "side": "the extra half-plane's (compressed)", "clean_site's_Voronoi_volume_percent_over_the_crystal's": -4.4, "nearest_atoms": "9 Ta at 2.49–3.03 Å", "ang_off_its_site": 0.16, "host_atoms_that_moved_over_0.3_bonds": 0, "Lowdin_charge_e": 0.17, "moment_added_to_the_cell_muB": 0.0, "atoms": ["Ru 0.00 0.00 0.00", "Ta 2.30 0.21 0.95", "Ta -2.32 0.35 -0.86", "Ta -1.30 -2.14 0.99", "Ta 1.22 -2.22 -0.93", "Ta 0.00 0.09 2.80", "Ta 0.03 0.10 -2.83", "Ta -0.29 2.53 1.25", "Ta -0.22 2.57 -1.53", "Ta 2.40 0.19 -1.84", "Ta -2.42 0.35 1.95", "Ta -1.34 -2.20 -1.85", "Ta 1.25 -2.27 1.91", "Ta 2.84 2.66 -0.33", "Ta -3.20 2.76 0.27"]}, "in_the_perfect_crystal": {"nearest_atoms": "14 Ta at 2.78–3.30 Å", "ang_off_its_site": 0.0, "host_atoms_that_moved_over_0.3_bonds": 0, "Lowdin_charge_e": 0.18, "moment_added_to_the_cell_muB": 0.0, "atoms": ["Ru 0.00 0.00 0.00", "Ta -1.31 -2.27 0.93", "Ta 1.31 2.27 -0.93", "Ta -1.31 2.27 0.93", "Ta 1.31 -2.27 -0.93", "Ta -2.62 0.00 -0.93", "Ta 2.63 0.00 0.93", "Ta 0.00 0.00 2.80", "Ta 0.00 0.00 -2.80", "Ta -1.34 -2.33 -1.91", "Ta 1.35 2.33 1.91", "Ta 1.35 -2.33 1.91", "Ta -1.34 2.33 -1.91", "Ta -2.69 0.00 1.91", "Ta 2.69 0.00 -1.91"]}}, "run_times": ["PBEsol relaxation of the host alone in the dipole's cell, with a search for lower electronic states, in our DFT code (414 atoms): 94 s on one H200.", "a search of a defect's sites and shapes, with the learned potential PET-MAD, 2 runs (216 to 414 atoms): 68 to 137 s each on 16 vCPUs (AMD EPYC).", "PBEsol relaxation of the defect in the dipole's cell, with a search for lower electronic states, in our DFT code, 5 runs (414 atoms): 87 to 92 s each on one H100.", "PBEsol single point of the host alone in the dipole's cell, on a finer mesh, in our DFT code (414 atoms): 33 s on one H200.", "PBEsol single point of the defect in the dipole's cell, on a finer mesh, in our DFT code, 2 runs (414 atoms): 29 to 30 s each on one H100.", "r²SCAN single point of the defect in the dipole's cell, with a search for lower electronic states, in our DFT code (414 atoms): 124 s on one H100.", "r²SCAN single point of the host alone in the dipole's cell, with a search for lower electronic states, in our DFT code (414 atoms): 128 s on one H100.", "RPBE single point of the defect in the dipole's cell, with a search for lower electronic states, in our DFT code (414 atoms): 69 s on one H100.", "RPBE single point of the host alone in the dipole's cell, with a search for lower electronic states, in our DFT code (414 atoms): 69 s on one H200.", "PBEsol relaxation of the host alone in the perfect supercell, with a search for lower electronic states, in our DFT code (216 atoms): 680 s on 16 vCPUs (AMD EPYC).", "PBEsol relaxation of the defect in the perfect supercell, with a search for lower electronic states, in our DFT code (216 atoms): 1,126 s on 16 vCPUs (AMD EPYC).", "PBEsol single point of the host alone in the perfect supercell, on a finer mesh, in our DFT code (216 atoms): 20 s on one H200.", "PBEsol single point of the defect in the perfect supercell, on a finer mesh, in our DFT code (216 atoms): 21 s on one H200.", "r²SCAN single point of the defect in the perfect supercell, with a search for lower electronic states, in our DFT code (216 atoms): 2,521 s on 16 vCPUs (AMD EPYC).", "r²SCAN single point of the host alone in the perfect supercell, with a search for lower electronic states, in our DFT code (216 atoms): 1,587 s on 16 vCPUs (AMD EPYC).", "RPBE single point of the defect in the perfect supercell, with a search for lower electronic states, in our DFT code (216 atoms): 1,067 s on 16 vCPUs (Intel Xeon).", "RPBE single point of the host alone in the perfect supercell, with a search for lower electronic states, in our DFT code (216 atoms): 688 s on 16 vCPUs (AMD EPYC)."]}